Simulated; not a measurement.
{"formula": "K2HgF6", "space_group": "P-3m1", "property": "magnetic ground state among collinear orders", "method": {"name": "r²SCAN", "program": "dft", "known_error": "On insulators without a U in our tests, it told rightly whether a magnet has a net moment or is an antiferromagnet in 124 of 135, missed measured ordered moments by 0.4 μB on average, and gave an order to 9 of 22 that really have none. Its competing phases and elements may have used any of our builds. Put on one zero, their energies agreed within 0.13 meV per atom in nine of ten, but about one magnetic run in fifty ended in another state."}, "notes": ["The moments are spins alone, and a site's is that within a sphere whose radius is about 0.4 of its atom's shortest bond.", "The values with spin–orbit coupling rest on a further run, with no atom moved and the spins started along c. All the others leave it out."], "caution": "Some of these results are doubtful; see the notes after them.", "structure": {"cell": {"a": 5.957, "c": 4.547}, "sites": [["K", "2d", "1/3", "2/3", 0.2759], ["Hg", "1a", 0, 0, 0], ["F", "6i", 0.1725, 0.8275, 0.7649]], "relaxed_in": "r²SCAN", "starting_structure": "a guess, made by putting other elements into another crystal's structure, and relaxing or resizing it with learned potentials"}, "values": {"magnetic_order": "antiferromagnetic", "kind_of_order_is_decided_in_this_method": true, "net_moment_μB_per_formula_unit": 0.0, "site_moments_μB": {"Hg": [0.57, -0.57], "F": [0.23, -0.23]}, "with_spin_orbit": {"sizes_of_spin_moments_μB": {"Hg": 0.57, "F": 0.23}}, "without_it_on_the_same_k_points": {"sizes_of_spin_moments_μB": {"Hg": 0.57, "F": 0.23}}, "list_of_orders": [{"order": "the ground state's order (spins opposed in none of the Hg–Hg pairs at 4.55 Å and 2/3 at 5.96 Å)", "energy_meV_per_magnetic_atom": -13.5}, {"order": "spins opposed in all of the Hg–Hg pairs at 4.55 Å and 2/3 at 5.96 Å", "energy_meV_per_magnetic_atom": -13.3}, {"order": "parallel spins", "energy_meV_per_magnetic_atom": 0}, {"order": "spins opposed in all of the Hg–Hg pairs at 4.55 Å and none at 5.96 Å", "energy_meV_per_magnetic_atom": 0.5}]}, "ground_state": {"method": "r²SCAN", "program": "dft", "energy_above_hull_meV_per_atom": 0}, "notes_on_the_results": {"notes": ["By their coarse meshes of k-points, the list's energies can be several meV off.", "Learned potentials relaxed some other structures of this formula and put them higher, and DFT didn't calculate them, so one may still be lower.", "Spins are parallel out to 4.55 Å, and opposed in 2/3 of the Hg–Hg pairs at 5.96 Å and in 2/3 at 7.49 Å. The spins form alternating (100) layers, 5.2 Å apart.", "This is the lowest state found from five collinear starts. The list's distances and energies, per Hg, are from rougher runs with fewer k-points, on the structure relaxed from parallel spins. With the full k-points, and relaxed only where that promised a gain, this state lies 13.5 meV per Hg below parallel spins. Relaxing this order promised next to no gain, so its structure is the one to which the parallel start relaxed. The list leaves out the state without moments, which lies at +450.", "At its size, the gap in r²SCAN is typically 20 to 40% too narrow, by our tests, and can be under half the real one."]}}